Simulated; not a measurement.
{"material": "C2/m MgV₂O₆(001) on P4₂/m PdS(110)", "family": "junctions of semiconductors and insulators", "design": {"substrate": "PdS", "film": "MgV2O6", "fit": 1}, "method": "One abrupt interface between two stoichiometric slabs in vacuum, at 0 K, with the film strained to the substrate. Indices are on the axes of each space group's standard setting. Each crystal was relaxed beforehand in r²SCAN+rVV10 in VASP. The learned potential PET-MAD ranked its faces and endings, and with D3 chose the arrangement, and but for magnetic metals and some other magnets set the film's thinning and inner displacements and each slab's far face, which DFT holds as they are. r²SCAN+rVV10 in our DFT code (PAW, 480 eV, dipole correction) relaxed up to 6 Å on each side of the interface, and the same atoms of each slab alone, for up to three pairs of endings. The values are those of the pair with the highest work of separation less the cost of its two cuts, which is the potential's less what the bare slabs gain in DFT. Band edges are those of the unstrained bulk crystals in HSE06, plus any spin–orbit shift from r²SCAN in VASP, lined up by the atoms' potentials in each slab's middle, and followed to the interface along any field there.", "check_against_measurements": {"summary": "The valence offsets were compared with published measurements on 103 pairs, whatever face was measured, and the conduction offsets on 40, many of them derived from measured gaps. They were 0.91 and 0.93 eV off (root mean square). Half of the valence offsets were within 0.38 eV, but 19 missed by over 1 eV, and the worst by 3.9 eV. Sorted afterwards, those with a face that is said to be made neutral by a partly filled plane, or with a warning of a field, did no better than predicting no change, and those with a gap of over 6 eV were about 1.2 eV off. The work and the dipole are unchecked. About a fifth of the library was added after this comparison: most of its magnets, ordered alloys and semimetals, every crystal of over 24 atoms, and those with Pr, Nd or a noble gas.", "properties": {"valence offset": {"bar": "missed, with a mean error in a change of 0.92 eV, against a bar of 0.35 and 1.76 for predicting no change", "least_change_taken_as_resolved": "0.95 eV"}, "conduction offset": {"bar": "missed, with a mean error in a change of 0.70 eV, against a bar of 0.35 and 1.42 for predicting no change", "least_change_taken_as_resolved": "0.95 eV"}}}, "known_limit": "Our DFT code often warns that a k-mesh, which is shifted off Γ, lacks the crystal's symmetry. For 107 bulk crystals with that warning, the HSE06 gaps were within 0.1 eV of VASP's. Its effect on the slabs is untested.", "warnings": ["Nothing tests how far the two crystals would react in time, or whether this interface could be grown. Other faces, endings or oxygen contents can give very different values."], "caution": "Some of these results are doubtful; see the notes after them.", "substrate": {"formula": "PdS", "space_group": "P4_2/m", "lattice_lengths_A": [6.448, 6.448, 6.615], "face": "(110)", "cells_in_the_ending": 1, "outer_planes_before_relaxing": "PdS₂, Pd₂ at 1.2 Å, S₂ at 1.8 Å, Pd₂ at 2.3 Å (the cut goes through a plane of Pd₂S₄, and leaves it partly filled, with PdS₂)", "on_the_relaxed_bare_face": "each element's outermost atom lies at a depth of 0.0 Å for S and 0.4 Å for Pd", "hse06_gap_eV": 0.88, "r2scan_rvv10_gap_without_spin_orbit_coupling_eV": 0.17, "spin_orbit_coupling_included": true, "bare_ionisation_energy_eV": 6.85, "bare_electron_affinity_eV": 5.97}, "film": {"formula": "MgV2O6", "space_group": "C2/m", "lattice_lengths_A": [9.242, 3.469, 6.634], "face": "(001)", "cells_in_the_ending": 1, "outer_planes_before_relaxing": "O, V at 0.5 Å, O at 0.9 Å, O at 2.0 Å", "on_the_relaxed_bare_face": "each element's outermost atom lies at a depth of 0.0 Å for O, 0.7 Å for V and 2.9 Å for Mg", "note": "The lattice lengths are the unstrained crystal's, and the bare levels the strained film's.", "hse06_gap_eV": 3.98, "r2scan_rvv10_gap_without_spin_orbit_coupling_eV": 2.85, "spin_orbit_coupling_included": false, "bare_ionisation_energy_eV": 8.14, "bare_electron_affinity_eV": 4.15}, "fit": "4 cells of MgV₂O₆(001) on 1 of PdS(110), with [010] along [001], in 60.3 Å² and 188 atoms; the film is strained by −1.3% and −4.6% in the plane and +5.1% along its normal", "values": {"valence_offset_eV": -1.02, "conduction_offset_eV": 2.08, "work_of_separation_J_per_m2": 0.29, "shortest_distance_across_A": 3.0, "interface_dipole_eV": 0.27, "alignment": "straddling (type I), with the lower conduction edge in PdS and the higher valence edge in PdS"}, "standard_errors": {}, "definitions": {"valence_offset_eV": "The film's valence edge less the substrate's.", "conduction_offset_eV": "The film's conduction edge less the substrate's.", "work_of_separation_J_per_m2": "The energy to part the interface into two relaxed slabs, with the film still strained.", "shortest_distance_across_A": "The shortest distance between an atom of the substrate and one of the film.", "interface_dipole_eV": "How far joining raises the film's levels against the substrate's, from where a common vacuum level puts them."}, "search": ["the learned potential PET-MAD, with D3's dispersion, relaxed 32 placings, and has a work of separation of 0.30 J/m² for this one", "PdS ends, before relaxing and in one cell of its face, in PdS₂, Pd₂ at 1.2 Å, S₂ at 1.8 Å, Pd₂ at 2.3 Å (the cut goes through a plane of Pd₂S₄, and leaves it partly filled, with PdS₂)", "MgV₂O₆ ends, before relaxing and in one cell of its face, in O, V at 0.5 Å, O at 0.9 Å, O at 2.0 Å"], "other_endings": [], "bonding": "shortest distance across 3.00 Å (V–S, the film's atom first); contacts within 1.17 times their covalent radii and 0.7 Å of both atoms' shortest: V–S 3.3 per nm² at 3.00 Å, V–Pd 1.7 per nm² at 3.31 Å", "structure": {"cell_A": [[6.615, 0.0, 0.0], [0.0, 9.119, 0.0], [0.0, 0.0, 57.6]], "symbols": "Pd S S Pd Pd S S Pd Pd S S Pd Pd S S Pd Pd S S Pd Pd S S Pd Pd S S Pd Pd S S Pd Pd S S Pd Pd S S Pd Pd S S Pd Pd S S Pd Pd S S Pd Pd S S Pd Pd S S Pd Pd S S Pd Pd S S Pd Pd S S Pd Pd S S Pd Pd S S Pd O V O O Mg O O V O O V O O Mg O O V O O V O O Mg O O V O O V O O Mg O O V O O V O O Mg O O V O O V O O Mg O O V O O V O O Mg O O V O O V O O Mg O O V O O V O O Mg O O V O O V O O Mg O O V O O V O O Mg O O V O O V O O Mg O O V O", "substrate_atoms": 80, "positions_from_the_learned_potential_A": [[6.62, 6.39, 8.15], [5.04, 5.09, 7.13], [1.57, 5.09, 7.13], [6.61, 3.59, 8.17], [3.31, 5.82, 8.5], [1.78, 2.26, 8.76], [4.83, 2.26, 8.76], [5.06, 0.11, 9.48], [1.55, 0.11, 9.48], [4.91, 6.94, 9.86], [1.7, 6.94, 9.87], [3.31, 3.32, 10.22], [6.61, 5.56, 10.75], [1.55, 4.03, 11.63], [5.07, 4.03, 11.63], [6.61, 2.31, 11.64], [3.31, 6.83, 11.64], [5.11, 0.57, 11.71], [1.5, 0.57, 11.71], [0.0, 8.16, 12.68], [3.31, 1.25, 12.97], [1.79, 6.84, 13.41], [4.82, 6.84, 13.41], [4.96, 4.56, 13.93], [1.65, 4.56, 13.93], [4.82, 2.27, 14.45], [1.79, 2.27, 14.45], [3.31, 7.87, 14.89], [0.0, 0.96, 15.18], [1.52, 8.6, 16.2], [5.1, 8.6, 16.2], [0.0, 6.84, 16.21], [3.31, 2.28, 16.21], [5.1, 5.08, 16.21], [1.52, 5.08, 16.21], [0.0, 3.6, 17.24], [3.31, 5.81, 17.53], [1.79, 2.28, 17.97], [4.82, 2.28, 17.97], [4.96, 0.0, 18.49], [1.65, 0.0, 18.49], [4.82, 6.83, 19.01], [1.79, 6.83, 19.01], [3.31, 3.31, 19.45], [0.0, 5.52, 19.74], [1.52, 4.04, 20.76], [5.1, 4.04, 20.76], [0.0, 2.28, 20.77], [3.31, 6.84, 20.77], [5.1, 0.52, 20.77], [1.52, 0.52, 20.77], [0.0, 8.16, 21.8], [3.31, 1.25, 22.09], [1.79, 6.84, 22.53], [4.82, 6.84, 22.53], [4.96, 4.56, 23.05], [1.65, 4.56, 23.05], [4.82, 2.27, 23.57], [1.79, 2.27, 23.57], [3.31, 7.87, 24.01], [0.0, 0.95, 24.25], [1.5, 8.57, 25.26], [5.12, 8.57, 25.26], [0.0, 6.81, 25.31], [3.31, 2.28, 25.35], [5.09, 5.07, 25.34], [1.53, 5.07, 25.34], [0.0, 3.58, 26.36], [3.31, 5.84, 26.65], [1.73, 2.21, 27.08], [4.88, 2.21, 27.08], [5.01, 9.08, 27.5], [1.6, 9.08, 27.5], [4.88, 6.86, 28.14], [1.74, 6.86, 28.13], [3.31, 3.22, 28.47], [0.0, 5.41, 28.77], [1.71, 4.23, 29.85], [4.91, 4.23, 29.84], [3.31, 5.9, 29.58], [0.01, 4.32, 50.47], [4.97, 4.07, 49.74], [4.98, 2.51, 49.27], [4.98, 4.96, 48.32], [4.97, 1.47, 47.54], [0.01, 2.58, 46.78], [0.01, 5.02, 45.77], [0.01, 3.43, 45.34], [4.97, 3.26, 44.65], [0.01, 1.72, 43.97], [4.97, 1.51, 43.3], [0.01, 4.46, 42.88], [4.97, 2.35, 41.85], [0.01, 3.45, 41.12], [4.97, 4.56, 40.39], [0.01, 2.44, 39.36], [0.01, 0.84, 38.94], [0.01, 5.19, 38.26], [4.97, 3.65, 37.59], [0.01, 3.47, 36.9], [0.01, 1.89, 36.46], [0.01, 4.33, 35.47], [1.66, 5.45, 34.72], [4.97, 1.93, 33.9], [4.98, 4.4, 33.01], [4.98, 2.86, 32.49], [0.01, 2.53, 31.82], [4.97, 8.88, 50.47], [3.32, 8.62, 49.74], [3.32, 7.07, 49.27], [3.32, 0.4, 48.32], [3.32, 6.03, 47.54], [4.97, 7.14, 46.78], [4.97, 0.46, 45.77], [4.97, 7.99, 45.34], [3.32, 7.82, 44.65], [4.97, 6.27, 43.97], [3.32, 6.07, 43.3], [4.97, 9.02, 42.88], [3.32, 6.91, 41.85], [4.97, 8.01, 41.12], [3.32, 0.0, 40.39], [4.97, 7.0, 39.36], [4.97, 5.4, 38.94], [4.97, 0.63, 38.26], [3.32, 8.21, 37.59], [4.97, 8.05, 36.89], [4.97, 6.45, 36.47], [4.97, 8.88, 35.45], [0.01, 0.89, 34.67], [3.32, 6.51, 33.91], [3.32, 8.94, 32.93], [3.32, 7.38, 32.48], [4.98, 7.12, 31.75], [3.32, 4.32, 50.47], [1.67, 4.07, 49.74], [1.67, 2.51, 49.27], [1.67, 4.96, 48.32], [1.66, 1.47, 47.54], [3.32, 2.58, 46.78], [3.32, 5.02, 45.77], [3.32, 3.43, 45.34], [1.66, 3.26, 44.65], [3.32, 1.72, 43.97], [1.66, 1.51, 43.3], [3.32, 4.46, 42.88], [1.66, 2.35, 41.85], [3.32, 3.45, 41.12], [1.66, 4.56, 40.39], [3.32, 2.44, 39.36], [3.32, 0.84, 38.94], [3.32, 5.19, 38.26], [1.67, 3.65, 37.59], [3.32, 3.48, 36.89], [3.32, 1.89, 36.45], [3.32, 4.34, 35.46], [4.98, 5.45, 34.72], [1.67, 1.93, 33.9], [1.66, 4.4, 33.02], [1.66, 2.86, 32.49], [3.32, 2.53, 31.82], [1.67, 8.88, 50.47], [0.01, 8.62, 49.74], [0.01, 7.07, 49.27], [0.01, 0.4, 48.32], [0.01, 6.03, 47.54], [1.67, 7.14, 46.78], [1.67, 0.46, 45.77], [1.66, 7.99, 45.34], [0.01, 7.82, 44.65], [1.67, 6.27, 43.97], [0.01, 6.07, 43.3], [1.67, 9.02, 42.88], [0.01, 6.91, 41.85], [1.66, 8.01, 41.12], [0.01, 0.0, 40.39], [1.66, 7.0, 39.36], [1.66, 5.4, 38.94], [1.66, 0.63, 38.26], [0.01, 8.21, 37.59], [1.66, 8.05, 36.89], [1.67, 6.45, 36.47], [1.67, 8.88, 35.45], [3.32, 0.89, 34.67], [0.01, 6.51, 33.92], [0.01, 8.94, 32.95], [0.01, 7.39, 32.5], [1.66, 7.12, 31.75]], "relaxed_positions_A": [[6.62, 6.39, 8.15], [5.04, 5.09, 7.13], [1.57, 5.09, 7.13], [6.61, 3.59, 8.17], [3.31, 5.82, 8.5], [1.78, 2.26, 8.76], [4.83, 2.26, 8.76], [5.06, 0.11, 9.48], [1.55, 0.11, 9.48], [4.91, 6.94, 9.86], [1.7, 6.94, 9.87], [3.31, 3.32, 10.22], [6.61, 5.56, 10.75], [1.55, 4.03, 11.63], [5.07, 4.03, 11.63], [6.61, 2.31, 11.64], [3.31, 6.83, 11.64], [5.11, 0.57, 11.71], [1.5, 0.57, 11.71], [0.0, 8.16, 12.68], [3.31, 1.25, 12.97], [1.79, 6.84, 13.41], [4.82, 6.84, 13.41], [4.96, 4.56, 13.93], [1.65, 4.56, 13.93], [4.82, 2.27, 14.45], [1.79, 2.27, 14.45], [3.31, 7.87, 14.89], [0.0, 0.96, 15.18], [1.52, 8.6, 16.2], [5.1, 8.6, 16.2], [0.0, 6.84, 16.21], [3.31, 2.28, 16.21], [5.1, 5.08, 16.21], [1.52, 5.08, 16.21], [0.0, 3.6, 17.24], [3.31, 5.81, 17.53], [1.79, 2.28, 17.97], [4.82, 2.28, 17.97], [4.96, 0.0, 18.49], [1.65, 0.0, 18.49], [4.82, 6.83, 19.01], [1.79, 6.83, 19.01], [3.31, 3.31, 19.45], [0.0, 5.52, 19.74], [1.52, 4.04, 20.76], [5.1, 4.04, 20.76], [0.0, 2.28, 20.77], [3.31, 6.84, 20.77], [5.1, 0.52, 20.77], [1.52, 0.52, 20.77], [0.0, 8.16, 21.8], [3.31, 1.25, 22.09], [1.79, 6.84, 22.53], [4.82, 6.84, 22.53], [4.96, 4.56, 23.05], [1.65, 4.56, 23.05], [4.82, 2.27, 23.57], [1.79, 2.27, 23.57], [3.31, 7.87, 24.01], [0.0, 0.95, 24.25], [1.49, 8.57, 25.26], [5.12, 8.57, 25.26], [0.0, 6.8, 25.32], [3.31, 2.26, 25.35], [5.09, 5.06, 25.33], [1.52, 5.06, 25.33], [0.0, 3.56, 26.36], [3.31, 5.84, 26.62], [1.74, 2.2, 27.08], [4.88, 2.2, 27.08], [5.07, 9.07, 27.49], [1.55, 9.07, 27.49], [4.88, 6.84, 28.1], [1.74, 6.84, 28.1], [3.31, 3.14, 28.51], [0.0, 5.41, 28.78], [1.72, 4.22, 29.86], [4.9, 4.22, 29.86], [3.31, 5.89, 29.57], [0.01, 4.34, 50.49], [4.97, 4.08, 49.76], [4.98, 2.53, 49.29], [4.98, 4.98, 48.34], [4.97, 1.49, 47.56], [0.01, 2.59, 46.8], [0.01, 5.03, 45.79], [0.01, 3.44, 45.36], [4.97, 3.27, 44.67], [0.01, 1.73, 43.99], [4.97, 1.52, 43.32], [0.01, 4.48, 42.9], [4.97, 2.37, 41.87], [0.01, 3.47, 41.14], [4.97, 4.58, 40.41], [0.01, 2.46, 39.38], [0.01, 0.86, 38.96], [0.01, 5.21, 38.28], [4.97, 3.67, 37.61], [0.01, 3.48, 36.92], [0.01, 1.89, 36.49], [0.01, 4.34, 35.48], [1.66, 5.45, 34.75], [4.97, 1.96, 33.96], [4.98, 4.41, 33.02], [4.97, 2.87, 32.54], [0.01, 2.53, 31.84], [4.97, 8.9, 50.49], [3.32, 8.64, 49.76], [3.32, 7.09, 49.29], [3.32, 0.42, 48.34], [3.32, 6.04, 47.56], [4.97, 7.15, 46.8], [4.97, 0.48, 45.79], [4.97, 8.0, 45.36], [3.32, 7.83, 44.67], [4.97, 6.29, 43.99], [3.32, 6.08, 43.32], [4.97, 9.04, 42.9], [3.32, 6.92, 41.87], [4.97, 8.03, 41.14], [3.32, 0.02, 40.41], [4.97, 7.02, 39.38], [4.97, 5.42, 38.96], [4.97, 0.65, 38.28], [3.32, 8.23, 37.61], [4.97, 8.05, 36.91], [4.97, 6.46, 36.49], [4.97, 8.89, 35.47], [0.01, 0.9, 34.72], [3.32, 6.53, 33.94], [3.32, 8.96, 32.97], [3.32, 7.4, 32.51], [4.98, 7.15, 31.78], [3.32, 4.34, 50.49], [1.67, 4.08, 49.76], [1.67, 2.53, 49.29], [1.67, 4.98, 48.34], [1.66, 1.49, 47.56], [3.32, 2.59, 46.8], [3.32, 5.03, 45.79], [3.32, 3.44, 45.36], [1.66, 3.27, 44.67], [3.32, 1.73, 43.99], [1.66, 1.52, 43.32], [3.32, 4.48, 42.9], [1.66, 2.37, 41.87], [3.32, 3.47, 41.14], [1.66, 4.58, 40.41], [3.32, 2.46, 39.38], [3.32, 0.86, 38.96], [3.32, 5.21, 38.28], [1.66, 3.67, 37.61], [3.32, 3.48, 36.92], [3.32, 1.9, 36.48], [3.32, 4.34, 35.48], [4.97, 5.45, 34.74], [1.66, 1.96, 33.96], [1.65, 4.41, 33.03], [1.66, 2.87, 32.54], [3.32, 2.53, 31.86], [1.67, 8.9, 50.49], [0.01, 8.64, 49.76], [0.01, 7.09, 49.29], [0.01, 0.42, 48.34], [0.01, 6.04, 47.56], [1.67, 7.15, 46.8], [1.67, 0.48, 45.79], [1.66, 8.0, 45.36], [0.01, 7.83, 44.67], [1.66, 6.29, 43.99], [0.01, 6.08, 43.32], [1.66, 9.04, 42.9], [0.01, 6.92, 41.87], [1.66, 8.03, 41.14], [0.01, 0.02, 40.41], [1.66, 7.02, 39.38], [1.66, 5.42, 38.96], [1.66, 0.65, 38.28], [0.01, 8.23, 37.61], [1.66, 8.05, 36.91], [1.67, 6.46, 36.49], [1.67, 8.89, 35.47], [3.32, 0.9, 34.71], [0.01, 6.54, 33.97], [0.01, 8.97, 32.98], [0.01, 7.41, 32.54], [1.65, 7.15, 31.78]], "largest_force_eV_per_A": 0.027}, "notes_on_the_results": {"warnings": ["PdS's bare levels, and so the dipole, are those of its partly filled plane, and may be far from a real surface's. So may the line-up, where the crystals hardly bond.", "In the slab of MgV₂O₆, the elements' potentials have shifted from the bulk's by amounts that differ by 0.31 eV, and their mean places its edges."]}, "run_times": ["structure search with the learned potential PET-MAD and D3 (188 atoms): 378 s on 16 vCPUs (Intel Xeon).", "r²SCAN+rVV10 potentials and edges of a bulk crystal in our DFT code, 2 runs (9 to 16 atoms): 6 to 8 s each on 16 vCPUs (AMD EPYC, Intel Xeon).", "HSE06 band edges of a bulk crystal in our DFT code, 2 runs (9 to 16 atoms): 10 to 11 s each on 16 vCPUs (AMD EPYC, Intel Xeon).", "r²SCAN+rVV10 relaxation of a slab in our DFT code, 3 runs (80 to 188 atoms): 74 to 2,322 s each on 16 vCPUs (AMD EPYC, Intel Xeon).", "r²SCAN+rVV10 single point of a slab in our DFT code, 3 runs (80 to 188 atoms): 37 to 188 s each on 16 vCPUs (AMD EPYC, Intel Xeon)."]}